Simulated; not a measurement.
{"material": "P4/nmm BaHfN₂(001) on I4₁/amd ScPO₄(110)", "family": "junctions of semiconductors and insulators", "design": {"substrate": "ScPO4", "film": "BaHfN2", "fit": 1}, "method": "One abrupt interface between two stoichiometric slabs in vacuum, at 0 K, with the film strained to the substrate. Indices are on the axes of each space group's standard setting. Each crystal was relaxed beforehand in r²SCAN+rVV10 in VASP. The learned potential PET-MAD ranked its faces and endings, and with D3 chose the arrangement, and but for magnetic metals and some other magnets set the film's thinning and inner displacements and each slab's far face, which DFT holds as they are. r²SCAN+rVV10 in our DFT code (PAW, 480 eV, dipole correction) relaxed up to 6 Å on each side of the interface, and the same atoms of each slab alone, for up to three pairs of endings. The values are those of the pair with the highest work of separation less the cost of its two cuts, which is the potential's less what the bare slabs gain in DFT. Band edges are those of the unstrained bulk crystals in HSE06, plus any spin–orbit shift from r²SCAN in VASP, lined up by the atoms' potentials in each slab's middle, and followed to the interface along any field there.", "check_against_measurements": {"summary": "The valence offsets were compared with published measurements on 103 pairs, whatever face was measured, and the conduction offsets on 40, many of them derived from measured gaps. They were 0.91 and 0.93 eV off (root mean square). Half of the valence offsets were within 0.38 eV, but 19 missed by over 1 eV, and the worst by 3.9 eV. Sorted afterwards, those with a face that is said to be made neutral by a partly filled plane, or with a warning of a field, did no better than predicting no change, and those with a gap of over 6 eV were about 1.2 eV off. The work and the dipole are unchecked. About a fifth of the library was added after this comparison: most of its magnets, ordered alloys and semimetals, every crystal of over 24 atoms, and those with Pr, Nd or a noble gas.", "properties": {"valence offset": {"bar": "missed, with a mean error in a change of 0.92 eV, against a bar of 0.35 and 1.76 for predicting no change", "least_change_taken_as_resolved": "0.95 eV"}, "conduction offset": {"bar": "missed, with a mean error in a change of 0.70 eV, against a bar of 0.35 and 1.42 for predicting no change", "least_change_taken_as_resolved": "0.95 eV"}}}, "warnings": ["Nothing tests how far the two crystals would react in time, or whether this interface could be grown. Other faces, endings or oxygen contents can give very different values."], "caution": "Some of these results are doubtful; see the notes after them.", "substrate": {"formula": "ScPO4", "space_group": "I4_1/amd", "lattice_lengths_A": [6.562, 6.562, 5.797], "face": "(110)", "cells_in_the_ending": 1, "outer_planes_before_relaxing": "O₂, ScP at 0.8 Å, O₂ at 1.7 Å, O₂ at 2.3 Å", "on_the_relaxed_bare_face": "each element's outermost atom lies at a depth of 0.0 Å for O, 0.8 Å for P and 1.0 Å for Sc", "hse06_gap_eV": 6.71, "r2scan_rvv10_gap_without_spin_orbit_coupling_eV": 5.22, "spin_orbit_coupling_included": false, "bare_ionisation_energy_eV": 9.3, "bare_electron_affinity_eV": 2.6}, "film": {"formula": "BaHfN2", "space_group": "P4/nmm", "lattice_lengths_A": [4.123, 4.123, 8.356], "face": "(001)", "cells_in_the_ending": 1, "outer_planes_before_relaxing": "BaN, Hf at 2.2 Å, N₂ at 2.9 Å", "on_the_relaxed_bare_face": "each element's outermost atom lies at a depth of 0.0 Å for Ba, 0.4 Å for N and 2.3 Å for Hf", "note": "The lattice lengths are the unstrained crystal's, and the bare levels the strained film's.", "hse06_gap_eV": 2.14, "r2scan_rvv10_gap_without_spin_orbit_coupling_eV": 1.6, "spin_orbit_coupling_included": true, "bare_ionisation_energy_eV": 2.12, "bare_electron_affinity_eV": -0.02}, "fit": "5 cells of BaHfN₂(001) on 3 of ScPO₄(110), with [110] along [001], in 80.7 Å² and 264 atoms; the film is strained by −0.6% and −4.5% in the plane and +3.4% along its normal", "values": {"valence_offset_eV": 5.44, "conduction_offset_eV": 0.87, "work_of_separation_J_per_m2": 0.43, "shortest_distance_across_A": 2.87, "interface_dipole_eV": -1.75, "alignment": "staggered (type II), with the lower conduction edge in ScPO₄ and the higher valence edge in BaHfN₂"}, "standard_errors": {}, "definitions": {"valence_offset_eV": "The film's valence edge less the substrate's.", "conduction_offset_eV": "The film's conduction edge less the substrate's.", "work_of_separation_J_per_m2": "The energy to part the interface into two relaxed slabs, with the film still strained.", "shortest_distance_across_A": "The shortest distance between an atom of the substrate and one of the film.", "interface_dipole_eV": "How far joining raises the film's levels against the substrate's, from where a common vacuum level puts them."}, "search": ["the learned potential PET-MAD, with D3's dispersion, relaxed 32 placings, and has a work of separation of 0.93 J/m² for this one", "ScPO₄ ends, before relaxing and in one cell of its face, in O₂, ScP at 0.8 Å, O₂ at 1.7 Å, O₂ at 2.3 Å", "BaHfN₂ ends, before relaxing and in one cell of its face, in BaN, Hf at 2.2 Å, N₂ at 2.9 Å"], "other_endings": [], "bonding": "shortest distance across 2.87 Å (Ba–O, the film's atom first); contacts within 1.17 times their covalent radii and 0.7 Å of both atoms' shortest: Ba–O 6.2 per nm² at 2.87–3.17 Å, Ba–P 1.2 per nm² at 3.56 Å, Ba–Sc 1.2 per nm² at 4.01 Å", "structure": {"cell_A": [[3.071, 4.917, 0.0], [-13.342, 4.917, 0.0], [0.0, 0.0, 57.6]], "symbols": "O O Sc P O O O O Sc P O O O O Sc P O O O O Sc P O O O O Sc P O O O O Sc P O O O O Sc P O O O O Sc P O O O O Sc P O O O O Sc P O O O O Sc P O O O O Sc P O O O O Sc P O O O O Sc P O O O O Sc P O O O O Sc P O O O O Sc P O O O O Sc P O O O O Sc P O O O O Sc P O O O O Sc P O O O O Sc P O O O O Sc P O O O O Sc P O O Ba N Hf N N Hf N Ba Ba N Hf N N Hf N Ba Ba N Hf N N Hf N Ba Ba N Hf N N Hf N Ba Ba N Hf N N Hf N Ba Ba N Hf N N Hf N Ba Ba N Hf N N Hf N Ba Ba N Hf N N Hf N Ba Ba N Hf N N Hf N Ba Ba N Hf N N Hf N Ba Ba N Hf N N Hf N Ba Ba N Hf N N Hf N Ba Ba N Hf N N Hf N Ba Ba N Hf N N Hf N Ba Ba N Hf N N Hf N Ba", "substrate_atoms": 144, "positions_from_the_learned_potential_A": [[-3.62, 6.06, 6.52], [-9.04, 8.69, 6.51], [-5.14, 4.91, 7.53], [-9.07, 7.37, 7.3], [-4.88, 7.1, 8.19], [-7.8, 7.65, 8.2], [-6.63, 5.27, 8.92], [-9.12, 4.57, 8.93], [-6.34, 7.38, 9.71], [-7.87, 4.92, 9.76], [-8.05, 6.19, 10.59], [-7.69, 3.64, 10.59], [-7.35, 8.56, 11.22], [-5.32, 6.19, 11.22], [-9.07, 7.38, 12.06], [-5.14, 4.92, 12.06], [-11.83, 4.54, 12.9], [-3.91, 5.3, 12.9], [-5.11, 7.76, 13.54], [-7.56, 7.0, 13.54], [-7.87, 4.92, 14.38], [-6.34, 7.38, 14.38], [-9.6, 3.73, 15.22], [-6.14, 6.11, 15.22], [-3.4, 6.11, 15.86], [-9.27, 8.64, 15.86], [-5.14, 4.92, 16.7], [-9.07, 7.38, 16.7], [-4.83, 7.0, 17.54], [-7.84, 7.76, 17.54], [-6.64, 5.3, 18.18], [-9.1, 4.54, 18.18], [-6.34, 7.38, 19.02], [-7.87, 4.92, 19.02], [-8.06, 6.18, 19.9], [-7.69, 3.66, 19.9], [-7.34, 8.56, 20.54], [-5.33, 6.19, 20.54], [-9.07, 7.38, 21.31], [-5.16, 4.91, 21.35], [-11.82, 4.57, 22.21], [-3.93, 5.27, 22.2], [-5.07, 7.66, 22.93], [-7.6, 7.07, 22.93], [-7.89, 4.92, 23.53], [-6.34, 7.36, 23.79], [-9.43, 3.74, 24.63], [-6.34, 6.07, 24.64], [-9.09, 6.06, 6.52], [-1.17, 3.77, 6.51], [-10.61, 4.91, 7.53], [-1.2, 2.46, 7.3], [-10.35, 7.1, 8.19], [0.07, 2.74, 8.2], [-12.1, 5.27, 8.92], [1.83, 4.57, 8.93], [1.54, 2.46, 9.71], [-0.0, 0.0, 9.76], [-0.18, 1.27, 10.59], [-10.09, 8.56, 10.59], [0.52, 3.65, 11.22], [-10.79, 6.19, 11.22], [-1.2, 2.46, 12.06], [-10.61, 4.92, 12.06], [-0.89, 4.54, 12.9], [-9.38, 5.3, 12.9], [-10.58, 7.76, 13.54], [0.31, 2.08, 13.54], [0.0, 0.0, 14.38], [1.54, 2.46, 14.38], [1.34, 3.73, 15.22], [-11.61, 6.11, 15.22], [-8.87, 6.11, 15.86], [-1.4, 3.73, 15.86], [-10.61, 4.92, 16.7], [-1.2, 2.46, 16.7], [-10.3, 7.0, 17.54], [0.03, 2.84, 17.54], [-12.12, 5.3, 18.18], [1.85, 4.54, 18.18], [1.54, 2.46, 19.02], [0.0, 0.0, 19.02], [-0.19, 1.26, 19.91], [-10.08, 8.58, 19.9], [0.52, 3.64, 20.56], [-10.78, 6.19, 20.53], [-1.2, 2.46, 21.34], [-10.59, 4.92, 21.34], [-0.89, 4.56, 22.22], [-9.37, 5.28, 22.21], [-10.53, 7.69, 22.91], [0.27, 2.21, 23.0], [-13.29, 4.93, 23.51], [-11.77, 7.42, 23.83], [1.65, 3.81, 24.66], [-11.75, 6.12, 24.66], [-1.22, 1.14, 6.52], [-6.64, 3.77, 6.51], [0.33, 4.91, 7.53], [-3.6, 7.37, 7.3], [-2.48, 2.19, 8.19], [-5.4, 2.74, 8.2], [-1.16, 5.27, 8.92], [-3.65, 4.57, 8.93], [-3.94, 2.46, 9.71], [-2.4, 4.92, 9.76], [-2.58, 6.19, 10.59], [-2.22, 3.64, 10.59], [-4.95, 3.65, 11.22], [-2.92, 1.27, 11.22], [-6.67, 2.46, 12.06], [0.34, 4.92, 12.06], [-6.36, 4.54, 12.9], [1.56, 5.3, 12.9], [-2.71, 2.84, 13.54], [-5.16, 2.08, 13.54], [-2.4, 4.92, 14.38], [-3.94, 2.46, 14.38], [-4.13, 3.73, 15.22], [-0.67, 6.11, 15.22], [-1.0, 1.19, 15.86], [-6.87, 3.73, 15.86], [0.34, 4.92, 16.7], [-6.67, 2.46, 16.7], [-2.43, 2.08, 17.54], [-5.44, 2.84, 17.54], [-1.17, 5.3, 18.18], [-3.63, 4.54, 18.18], [-3.94, 2.46, 19.02], [-2.4, 4.92, 19.02], [-2.59, 6.17, 19.9], [-2.21, 3.66, 19.91], [-4.97, 3.64, 20.54], [-2.92, 1.28, 20.56], [-3.6, 7.37, 21.31], [0.34, 4.92, 21.37], [-6.38, 4.55, 22.21], [1.58, 5.28, 22.23], [-2.68, 2.71, 23.02], [-5.21, 2.16, 22.94], [-2.44, 4.9, 23.49], [-3.98, 2.43, 23.86], [-4.0, 3.75, 24.66], [-0.96, 6.04, 24.68], [0.55, 3.29, 51.09], [-1.82, 4.76, 50.64], [-1.81, 4.77, 48.66], [-1.4, 2.8, 47.89], [0.14, 5.26, 47.89], [0.55, 3.29, 47.14], [0.55, 3.3, 45.14], [-1.81, 4.77, 44.86], [0.55, 3.3, 42.29], [-1.81, 4.77, 42.01], [-1.81, 4.77, 40.01], [-1.4, 2.8, 39.25], [0.14, 5.26, 39.26], [0.55, 3.3, 38.49], [0.55, 3.3, 36.5], [-1.81, 4.77, 36.22], [0.55, 3.3, 33.65], [-1.81, 4.77, 33.36], [-1.81, 4.78, 31.37], [-1.4, 2.8, 30.69], [0.14, 5.26, 30.64], [0.54, 3.28, 29.86], [0.5, 3.28, 27.91], [-1.74, 4.82, 27.36], [-4.17, 6.24, 51.09], [-6.54, 7.71, 50.64], [-6.54, 7.72, 48.66], [-6.12, 5.75, 47.89], [-7.66, 3.29, 47.89], [-4.17, 6.24, 47.14], [-4.17, 6.25, 45.14], [-6.53, 7.72, 44.86], [-4.17, 6.25, 42.29], [-6.54, 7.72, 42.01], [-6.54, 7.72, 40.01], [-6.12, 5.75, 39.25], [-7.66, 3.3, 39.26], [-4.17, 6.25, 38.49], [-4.17, 6.25, 36.5], [-6.53, 7.72, 36.22], [-4.17, 6.25, 33.65], [-6.54, 7.72, 33.36], [-6.54, 7.72, 31.35], [-6.12, 5.76, 30.6], [-7.66, 3.3, 30.64], [-4.16, 6.26, 29.83], [-4.12, 6.22, 27.87], [-6.51, 7.71, 27.3], [-3.34, 2.31, 51.09], [-5.72, 3.78, 50.64], [-5.71, 3.78, 48.66], [-2.23, 6.73, 47.89], [-3.76, 4.28, 47.89], [-3.35, 2.31, 47.14], [-3.35, 2.31, 45.14], [-5.71, 3.79, 44.86], [-3.35, 2.31, 42.29], [-5.71, 3.79, 42.01], [-5.71, 3.79, 40.01], [-2.23, 6.74, 39.25], [-3.76, 4.28, 39.26], [-3.35, 2.31, 38.49], [-3.35, 2.31, 36.5], [-5.71, 3.79, 36.22], [-3.35, 2.31, 33.65], [-5.71, 3.79, 33.36], [-5.71, 3.8, 31.36], [-2.22, 6.75, 30.66], [-3.76, 4.3, 30.65], [-3.34, 2.32, 29.87], [-3.32, 2.3, 27.92], [-5.56, 3.84, 27.23], [-8.89, 9.19, 51.09], [-0.99, 0.83, 50.64], [-0.99, 0.83, 48.66], [-10.85, 8.7, 47.89], [-12.38, 6.24, 47.89], [-8.9, 9.19, 47.14], [-8.9, 9.2, 45.14], [-0.99, 0.84, 44.86], [-8.9, 9.2, 42.29], [-0.99, 0.84, 42.01], [-0.99, 0.84, 40.01], [-10.85, 8.7, 39.25], [-12.38, 6.25, 39.26], [-8.9, 9.2, 38.49], [-8.9, 9.2, 36.5], [-0.99, 0.84, 36.22], [-8.9, 9.2, 33.65], [-0.99, 0.84, 33.36], [-0.99, 0.82, 31.37], [-10.85, 8.68, 30.65], [-12.38, 6.22, 30.64], [-8.92, 9.18, 29.82], [-8.99, 9.19, 27.85], [-1.04, 0.8, 27.31], [-8.07, 5.26, 51.09], [-10.44, 6.73, 50.64], [-10.43, 6.73, 48.66], [-10.02, 4.77, 47.89], [-8.48, 7.23, 47.89], [-8.07, 5.26, 47.14], [-8.07, 5.26, 45.14], [-10.43, 6.74, 44.86], [-8.07, 5.26, 42.29], [-10.43, 6.74, 42.01], [-10.43, 6.74, 40.01], [-10.02, 4.77, 39.25], [-8.48, 7.23, 39.26], [-8.07, 5.26, 38.49], [-8.07, 5.26, 36.5], [-10.43, 6.74, 36.22], [-8.07, 5.26, 33.65], [-10.43, 6.74, 33.36], [-10.43, 6.72, 31.36], [-10.03, 4.75, 30.59], [-8.49, 7.21, 30.62], [-8.07, 5.25, 29.8], [-8.08, 5.24, 27.84], [-10.51, 6.7, 27.26]], "relaxed_positions_A": [[-3.62, 6.06, 6.52], [-9.04, 8.69, 6.51], [-5.14, 4.91, 7.53], [-9.07, 7.37, 7.3], [-4.88, 7.1, 8.19], [-7.8, 7.65, 8.2], [-6.63, 5.27, 8.92], [-9.12, 4.57, 8.93], [-6.34, 7.38, 9.71], [-7.87, 4.92, 9.76], [-8.05, 6.19, 10.59], [-7.69, 3.64, 10.59], [-7.35, 8.56, 11.22], [-5.32, 6.19, 11.22], [-9.07, 7.38, 12.06], [-5.14, 4.92, 12.06], [-11.83, 4.54, 12.9], [-3.91, 5.3, 12.9], [-5.11, 7.76, 13.54], [-7.56, 7.0, 13.54], [-7.87, 4.92, 14.38], [-6.34, 7.38, 14.38], [-9.6, 3.73, 15.22], [-6.14, 6.11, 15.22], [-3.4, 6.11, 15.86], [-9.27, 8.64, 15.86], [-5.14, 4.92, 16.7], [-9.07, 7.38, 16.7], [-4.83, 7.0, 17.54], [-7.84, 7.76, 17.54], [-6.64, 5.3, 18.18], [-9.1, 4.54, 18.18], [-6.34, 7.38, 19.02], [-7.87, 4.92, 19.02], [-8.06, 6.19, 19.86], [-7.68, 3.65, 19.87], [-7.34, 8.56, 20.5], [-5.34, 6.19, 20.5], [-9.06, 7.38, 21.36], [-5.16, 4.92, 21.33], [-11.82, 4.56, 22.17], [-3.92, 5.27, 22.16], [-5.06, 7.66, 22.91], [-7.6, 7.07, 22.9], [-7.88, 4.92, 23.63], [-6.33, 7.36, 23.77], [-9.44, 3.74, 24.6], [-6.31, 6.07, 24.61], [-9.09, 6.06, 6.52], [-1.17, 3.77, 6.51], [-10.61, 4.91, 7.53], [-1.2, 2.46, 7.3], [-10.35, 7.1, 8.19], [0.07, 2.74, 8.2], [-12.1, 5.27, 8.92], [1.83, 4.57, 8.93], [1.54, 2.46, 9.71], [-0.0, 0.0, 9.76], [-0.18, 1.27, 10.59], [-10.09, 8.56, 10.59], [0.52, 3.65, 11.22], [-10.79, 6.19, 11.22], [-1.2, 2.46, 12.06], [-10.61, 4.92, 12.06], [-0.89, 4.54, 12.9], [-9.38, 5.3, 12.9], [-10.58, 7.76, 13.54], [0.31, 2.08, 13.54], [0.0, 0.0, 14.38], [1.54, 2.46, 14.38], [1.34, 3.73, 15.22], [-11.61, 6.11, 15.22], [-8.87, 6.11, 15.86], [-1.4, 3.73, 15.86], [-10.61, 4.92, 16.7], [-1.2, 2.46, 16.7], [-10.3, 7.0, 17.54], [0.03, 2.84, 17.54], [-12.12, 5.3, 18.18], [1.85, 4.54, 18.18], [1.54, 2.46, 19.02], [0.0, 0.0, 19.02], [-0.19, 1.27, 19.87], [-10.08, 8.56, 19.87], [0.53, 3.64, 20.51], [-10.78, 6.19, 20.5], [-1.2, 2.46, 21.38], [-10.58, 4.92, 21.33], [-0.9, 4.55, 22.18], [-9.35, 5.28, 22.18], [-10.52, 7.69, 22.89], [0.28, 2.21, 22.95], [-13.28, 4.95, 23.55], [-11.77, 7.44, 23.8], [1.61, 3.84, 24.6], [-11.73, 6.15, 24.63], [-1.22, 1.14, 6.52], [-6.64, 3.77, 6.51], [0.33, 4.91, 7.53], [-3.6, 7.37, 7.3], [-2.48, 2.19, 8.19], [-5.4, 2.74, 8.2], [-1.16, 5.27, 8.92], [-3.65, 4.57, 8.93], [-3.94, 2.46, 9.71], [-2.4, 4.92, 9.76], [-2.58, 6.19, 10.59], [-2.22, 3.64, 10.59], [-4.95, 3.65, 11.22], [-2.92, 1.27, 11.22], [-6.67, 2.46, 12.06], [0.34, 4.92, 12.06], [-6.36, 4.54, 12.9], [1.56, 5.3, 12.9], [-2.71, 2.84, 13.54], [-5.16, 2.08, 13.54], [-2.4, 4.92, 14.38], [-3.94, 2.46, 14.38], [-4.13, 3.73, 15.22], [-0.67, 6.11, 15.22], [-1.0, 1.19, 15.86], [-6.87, 3.73, 15.86], [0.34, 4.92, 16.7], [-6.67, 2.46, 16.7], [-2.43, 2.08, 17.54], [-5.44, 2.84, 17.54], [-1.17, 5.3, 18.18], [-3.63, 4.54, 18.18], [-3.94, 2.46, 19.02], [-2.4, 4.92, 19.02], [-2.59, 6.19, 19.87], [-2.21, 3.65, 19.87], [-4.97, 3.64, 20.5], [-2.93, 1.28, 20.52], [-3.61, 7.37, 21.36], [0.34, 4.92, 21.35], [-6.39, 4.55, 22.18], [1.59, 5.29, 22.18], [-2.67, 2.72, 22.98], [-5.21, 2.15, 22.9], [-2.44, 4.9, 23.53], [-3.97, 2.43, 23.82], [-4.03, 3.74, 24.62], [-0.93, 6.03, 24.63], [0.55, 3.28, 51.0], [-1.82, 4.74, 50.55], [-1.82, 4.75, 48.57], [-1.4, 2.78, 47.79], [0.13, 5.24, 47.79], [0.55, 3.28, 47.04], [0.55, 3.28, 45.05], [-1.81, 4.75, 44.77], [0.55, 3.28, 42.19], [-1.81, 4.75, 41.91], [-1.81, 4.75, 39.92], [-1.4, 2.79, 39.16], [0.13, 5.24, 39.16], [0.55, 3.28, 38.4], [0.55, 3.28, 36.4], [-1.81, 4.75, 36.12], [0.55, 3.28, 33.55], [-1.81, 4.75, 33.27], [-1.81, 4.77, 31.28], [-1.4, 2.79, 30.59], [0.13, 5.24, 30.53], [0.54, 3.26, 29.79], [0.51, 3.26, 27.82], [-1.72, 4.84, 27.37], [-4.17, 6.23, 51.0], [-6.54, 7.69, 50.55], [-6.54, 7.7, 48.57], [-6.12, 5.73, 47.79], [-7.66, 3.27, 47.79], [-4.17, 6.23, 47.04], [-4.17, 6.23, 45.05], [-6.54, 7.7, 44.77], [-4.18, 6.23, 42.19], [-6.54, 7.7, 41.91], [-6.54, 7.7, 39.92], [-6.12, 5.74, 39.16], [-7.66, 3.28, 39.16], [-4.18, 6.23, 38.4], [-4.17, 6.23, 36.4], [-6.54, 7.7, 36.12], [-4.18, 6.23, 33.55], [-6.54, 7.7, 33.27], [-6.54, 7.7, 31.26], [-6.12, 5.75, 30.49], [-7.66, 3.3, 30.53], [-4.15, 6.26, 29.74], [-4.12, 6.22, 27.77], [-6.52, 7.71, 27.31], [-3.35, 2.29, 51.0], [-5.72, 3.76, 50.55], [-5.71, 3.77, 48.57], [-2.23, 6.72, 47.79], [-3.76, 4.26, 47.79], [-3.35, 2.29, 47.04], [-3.35, 2.3, 45.05], [-5.71, 3.77, 44.77], [-3.35, 2.3, 42.19], [-5.71, 3.77, 41.91], [-5.71, 3.77, 39.92], [-2.23, 6.72, 39.16], [-3.76, 4.26, 39.16], [-3.35, 2.3, 38.4], [-3.35, 2.3, 36.4], [-5.71, 3.77, 36.12], [-3.35, 2.3, 33.55], [-5.71, 3.77, 33.27], [-5.71, 3.79, 31.27], [-2.22, 6.74, 30.56], [-3.76, 4.29, 30.55], [-3.34, 2.32, 29.8], [-3.32, 2.3, 27.83], [-5.53, 3.88, 27.2], [-8.89, 9.18, 51.0], [-0.99, 0.81, 50.55], [-0.99, 0.82, 48.57], [-10.85, 8.68, 47.79], [-12.38, 6.22, 47.79], [-8.9, 9.18, 47.04], [-8.9, 9.18, 45.05], [-0.99, 0.82, 44.77], [-8.9, 9.18, 42.19], [-0.99, 0.82, 41.91], [-0.99, 0.82, 39.92], [-10.85, 8.69, 39.16], [-12.38, 6.23, 39.16], [-8.9, 9.18, 38.4], [-8.9, 9.18, 36.4], [-0.99, 0.82, 36.12], [-8.9, 9.18, 33.55], [-0.99, 0.82, 33.27], [-0.99, 0.81, 31.28], [-10.85, 8.66, 30.56], [-12.39, 6.2, 30.54], [-8.92, 9.15, 29.74], [-8.97, 9.17, 27.76], [-1.07, 0.76, 27.33], [-8.07, 5.24, 51.0], [-10.44, 6.71, 50.55], [-10.43, 6.72, 48.57], [-10.02, 4.75, 47.79], [-8.49, 7.21, 47.79], [-8.07, 5.24, 47.04], [-8.07, 5.25, 45.05], [-10.43, 6.72, 44.77], [-8.07, 5.25, 42.19], [-10.43, 6.72, 41.91], [-10.43, 6.72, 39.92], [-10.02, 4.75, 39.16], [-8.49, 7.21, 39.16], [-8.07, 5.25, 38.4], [-8.07, 5.25, 36.4], [-10.43, 6.72, 36.12], [-8.07, 5.25, 33.55], [-10.43, 6.72, 33.27], [-10.43, 6.7, 31.27], [-10.02, 4.74, 30.48], [-8.49, 7.19, 30.52], [-8.07, 5.24, 29.7], [-8.07, 5.23, 27.71], [-10.56, 6.66, 27.26]], "largest_force_eV_per_A": 0.048}, "notes_on_the_results": {"warnings": ["Alone, the slab of BaHfN₂ has states deep in its gap, as a face that isn't fully reconstructed does. Its bare levels, the dipole and the work may therefore be far from a real surface's, and so may the line-up where the crystals hardly bond.", "The joined cell has next to no gap in r²SCAN, so the offsets depend on how the states there are filled."]}, "run_times": ["structure search with the learned potential PET-MAD and D3 (264 atoms): 741 s on 16 vCPUs (AMD EPYC).", "r²SCAN+rVV10 potentials and edges of a bulk crystal in our DFT code, 2 runs (8 to 12 atoms): 5 to 6 s each on 16 vCPUs (AMD EPYC).", "HSE06 band edges of a bulk crystal in our DFT code, 2 runs (8 to 12 atoms): 8 to 14 s each on 16 vCPUs (AMD EPYC, Intel Xeon).", "r²SCAN+rVV10 relaxation of a slab in our DFT code, 3 runs (120 to 264 atoms): 191 to 3,047 s each on 16 vCPUs (AMD EPYC).", "r²SCAN+rVV10 single point of a slab in our DFT code, 3 runs (120 to 264 atoms): 95 to 1,833 s each on 16 vCPUs (AMD EPYC)."]}